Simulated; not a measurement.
{"property": "local vibrational modes of a defect", "host": "α-Al₂O₃", "formula": "Al2O3", "defect": "La on a site of Al paired with an interstitial O", "symbol": "La_Al–O_i", "charge": "+1", "space_group_of_the_host": "R-3c", "series": ["Local modes of an interstitial O paired with another defect, in α-Al₂O₃", "Local modes of La_Al–O_i in α-Al₂O₃, by charge", "Local modes of La_Al–O_i(+1) across hosts"], "method": "Every value is calculated by DFT, and not measured, in the plane-wave PAW program VASP 6.6.1, and is in the meta-GGA r²SCAN unless it's under another method's name. The cell has 80 sites, on the lattice of r²SCAN in our DFT code, with one mean-value k-point, a cutoff of 500 eV and the PAW files Al, La_GW and O_GW_new. Its charge has a uniform background, and its forces no correction for that. Each run began with a rough one in PBEsol, from neutral atoms, whose mismatch in charge can set off a BRMIX warning there. The form and spin that it starts from were the lowest at this charge in HSE06, in a search of many sites, shapes and spins in our DFT code, on an earlier build, in which this charge is stable for some Fermi levels. That leaves out states whose carrier spreads into the host's bands. Such a search misses a lower form in about 4% of cases. r²SCAN relaxed that start, and moved the light atom (O#1) by ±0.02 Å along three axes. The other force constants began as the perfect supercell's in r²SCAN, with guessed springs for new bonds. Those that a local mode needs were then calculated, by further moves along it, until at least 95% of it lay along calculated moves. That analysis is by our own code. To compare methods, the screened hybrid HSE06 and the GGAs PBEsol and RPBE were each set to relax the defect in that cell, and to move it there along the highest of those modes, up to three (only the highest of a degenerate set), allowing for a small change in their shape. All keep that one lattice. Each method's own would change its values. There is no dispersion term, spin–orbit coupling, temperature or zero-point expansion of the lattice.", "lab_check": "For modes of heavier atoms, r²SCAN passed a check against 45 measured lines in semiconductors, with none in an oxide. It found no mode for one. Its harmonic values of the rest were 2.0% off on average and 9% at worst, and its changes between defects in one host were 8% off, with the right sign in 269 of the 270 that were over 3%. HSE06 was about 2% off, and PBEsol and RPBE 3 to 4% too low. Over both H and heavier atoms, 45 isotope shifts were 4.6% off. Most of the measured lines were read in abstracts, reviews and tables, and no mode in a gap of the host's bands was among them.", "known_error": "In 95 defects in oxides, nitrides and other crystals with wide gaps, a cell of about twice this size changed local modes by 0.5% on average and 2.6% at most, but for one that relaxed otherwise. A 2×2×2 k-mesh changed those of about 120 defects by 0.2% on average and 3% at most. Harder PAW files at 950 eV changed 115 defects' modes by 0.5% on average and 7% at most. Moving every atom changed three defects' by at most 0.2%. A mode near a band's edge can count as local in one cell and not in another, and one can be missed if it's weakly localised, above all in a gap, or if it lies mostly on a displaced neighbour. Under 1,000 cm⁻¹ HSE06's values, which come from its forces, are now and then rough. ", "definitions": "A local mode here lies outside the perfect crystal's phonon bands (over 1% above their top, or in a gap and 2.5% clear of them), and has at least 30% of its kinetic energy on the light atoms and their neighbours. The defect's other atoms may have modes of their own, which are given apart, and only where they were calculated and lie over 2% above the bands. The point group is that of the atoms within about 3 Å of the defect, to 0.05 Å. Modes that it makes degenerate are given as one, at their mean, since the cell's shape and its k-points can split them, and can lower the point group too. Wavenumbers are harmonic unless they're called anharmonic, and are for each element's commonest isotope. Whether a mode shows in infrared absorption or Raman scattering isn't calculated. A light atom's force constants and own wavenumbers are with every other atom held, along its three principal axes, and aren't lines of a spectrum. Its quartiles are those of the wavenumbers among which its kinetic energy along that axis is shared once all atoms move. Inside the host's bands these are rough, since they rest mostly on the perfect crystal's force constants, and are no sharp lines. A small v is a vacancy.", "structure_in_r²SCAN": {"shape": "One La lies 0.60 Å from a 6-fold site of Al, with 11 O at 2.11 to 3.03 Å. One O lies 0.86 Å from a 4-fold site of O, with 1 O at 1.35 Å, 1 Al at 1.77 Å and 1 La at 2.53 Å. Those two atoms are 2.53 Å apart. Of the host's other atoms, these have drawn apart: Al–O from 1.86 to 2.51 Å.", "point_group": "C1", "atoms_Å": {"O#1": "0.000 0.000 0.000", "O#2": "-1.222 0.293 -0.496", "Al#3": "1.133 0.105 -1.353", "La#4": "-1.545 -1.245 1.562"}, "largest_force_left_eV/Å": 0.008}, "electrons_in_r²SCAN": {"net_spin_μB": 1, "moments_in_the_atoms'_spheres_μB": {"O#1": 0.37, "O#2": 0.22}, "least_gap_within_one_spin_at_the_k_point_eV": 0.57, "energies_of_other_net_spins_above_it_unrelaxed_eV": {"3 μB": 5.98}}, "top_of_the_host's_phonon_bands_in_r²SCAN": "877 cm⁻¹, from the force constants of a perfect cell of 190 sites. Those lack the long-range field of the longest longitudinal optical waves, which may lie higher, or in a gap. Without that field a gap among the optical bands can also close, and a mode in it then isn't listed.", "local_modes": [{"r²SCAN_wavenumber_cm⁻¹": 1133, "degeneracy": 1, "lies": "29% above the host's phonon bands", "motion": "It mainly stretches O#2–O#1.", "shares_of_its_kinetic_energy": {"O#1": 0.49, "O#2": 0.47}, "moves_for_a_longest_of_1": {"O#1": "0.95 -0.19 0.23", "O#2": "-0.89 0.21 -0.35", "Al#3": "0.03 -0.01 0.05"}, "changes_of_bonds_with_those_moves": {"O#1–O#2": 1.97, "O#1–Al#3": -0.44, "O#1–La#4": 0.36}, "direction_of_O#1's_move": "77° from the c axis", "isotopes_in_r²SCAN": [{"change": "¹⁸O in place of ¹⁶O at O#1", "wavenumber_cm⁻¹": 1102, "shift_cm⁻¹": -30.9}, {"change": "¹⁸O in place of ¹⁶O at O#2", "wavenumber_cm⁻¹": 1104, "shift_cm⁻¹": -29.8}], "by_method_cm⁻¹": {"r²SCAN": 1133, "HSE06": 1303, "PBEsol": 1094, "RPBE": 1081, "r²SCAN with harder PAW files at 950 eV": 1139}, "methods'_range_as_%_of_their_mean": 19.3}], "light_atoms_in_r²SCAN": [{"atom": "O#1", "neighbours_Å": {"O#2": 1.351, "Al#3": 1.768, "La#4": 2.525}, "principal_axes": [{"axis": "-0.98 0.19 -0.09", "force_constant_eV/Å²": 41.5, "own_wavenumber_cm⁻¹": 840, "quartiles_cm⁻¹": [300, 780, 1130]}, {"axis": "-0.11 -0.12 0.99", "force_constant_eV/Å²": 20.9, "own_wavenumber_cm⁻¹": 596, "quartiles_cm⁻¹": [310, 590, 740]}, {"axis": "0.18 0.97 0.14", "force_constant_eV/Å²": 7.39, "own_wavenumber_cm⁻¹": 355, "quartiles_cm⁻¹": [280, 310, 370]}]}], "bonds_by_method_Å": {"O#1–O#2": {"r²SCAN": 1.351, "HSE06": 1.306, "PBEsol": 1.371, "RPBE": 1.379, "r²SCAN with harder PAW files at 950 eV": 1.35}}, "host_crystal": {"primitive_cell_Å": ["-4.7596 0.0000 0.0000", "2.3798 -4.1219 0.0000", "-2.3798 1.3740 4.3321"], "supercell_matrices": {"80 sites": [[-2, -2, 0], [-2, 0, 0], [0, 0, -2]]}}, "run_times": ["r²SCAN relaxation, force constants and local modes, in VASP, in the small cell (81 atoms): 2,900 s on 16 vCPUs (AMD EPYC).", "HSE06 relaxation and displacements, in VASP, in the small cell, begun again by direct minimisation as density mixing had failed (81 atoms): 8,337 s on 32 vCPUs (AMD EPYC).", "PBEsol relaxation and displacements, in VASP, in the small cell (81 atoms): 603 s on 16 vCPUs (AMD EPYC).", "RPBE relaxation and displacements, in VASP, in the small cell (81 atoms): 409 s on 16 vCPUs (AMD EPYC).", "r²SCAN relaxation and displacements, in VASP, in the small cell, with harder PAW files at 950 eV (81 atoms): 3,009 s on 16 vCPUs (AMD EPYC).", "r²SCAN single point at another spin, in VASP, in the small cell (81 atoms): 173 s on 16 vCPUs (AMD EPYC)."]}